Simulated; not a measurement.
{"series": "V in conducting borides, oxides and phosphides, between the sites", "what_changes": "the host", "about": "These values are gathered from the members' own records, and the series may have further members that aren't given here. A pair of members is compared in the methods that have both. The methods disagree on it if two put it in opposite orders, each by more than any stated margin, and it's otherwise too close to tell if one is within that margin. Signs are counted likewise. A percentage is null where the mean size is within the margin. Agreement between methods doesn't show that they're right.", "quantities": [{"quantity": "the solution energy from the guest's element, in eV", "methods_and_checks": [{"for": ["TiB₂", "ZrB₂", "NbB₂", "MoP", "HfB₂", "TaB₂", "IrO₂"], "about": "Calculated in the DFT code at 0 K, at r²SCAN's structures, which began from a learned potential's search. The other methods are single points. These solution energies haven't been checked against measurements."}, {"for": ["RuO₂"], "about": "The other methods are single points. These solution energies haven't been checked against measurements."}], "members": [{"member": "TiB₂", "note": "Its own record lists a doubt.", "r²SCAN": 9.94, "PBEsol": 9.78, "RPBE": 9.71, "optB86b-vdW": 9.61}, {"member": "ZrB₂", "note": "Its own record lists a doubt.", "r²SCAN": 9.97, "PBEsol": 10.08, "RPBE": 9.78, "optB86b-vdW": 9.91}, {"member": "NbB₂", "note": "In its lowest form the guest has taken a host atom's site, and pushed that atom out. Its own record lists a doubt.", "r²SCAN": 7.96, "PBEsol": 8.14, "RPBE": 7.77, "optB86b-vdW": 7.83}, {"member": "MoP", "r²SCAN": 5.03, "PBEsol": 5.13, "RPBE": 4.89, "optB86b-vdW": 4.95}, {"member": "RuO₂"}, {"member": "HfB₂", "note": "In its lowest form the guest has taken a host atom's site, and pushed that atom out. Its own record lists a doubt.", "r²SCAN": 10.99, "PBEsol": 11.12, "RPBE": 10.47, "optB86b-vdW": 10.76}, {"member": "TaB₂", "note": "In its lowest form the guest has taken a host atom's site, and pushed that atom out. Its own record lists a doubt.", "r²SCAN": 7.69, "PBEsol": 7.85, "RPBE": 7.33, "optB86b-vdW": 7.49}, {"member": "IrO₂", "r²SCAN": -0.72, "PBEsol": 0.12, "RPBE": -0.03, "optB86b-vdW": -0.08}]}, {"quantity": "the migration barrier as an interstitial, along the easiest direction, in eV", "methods_and_checks": [{"for": ["TiB₂", "ZrB₂", "NbB₂", "MoP", "HfB₂", "TaB₂", "IrO₂"], "about": "Calculated in the DFT code at 0 K, at r²SCAN's structures, which began from a learned potential's search. The other methods are single points. Interstitials' barriers in compounds haven't been checked against measurements."}, {"for": ["RuO₂"], "about": "The other methods are single points. Interstitials' barriers in compounds haven't been checked against measurements."}], "members": [{"member": "TiB₂", "note": "Its own record lists a doubt.", "r²SCAN": 0.8, "PBEsol": 0.83, "RPBE": 0.71, "optB86b-vdW": 0.79}, {"member": "ZrB₂", "note": "Its own record lists a doubt.", "r²SCAN": 1.09, "PBEsol": 0.94, "RPBE": 1.1, "optB86b-vdW": 0.96}, {"member": "NbB₂", "note": "In its lowest form the guest has taken a host atom's site, and pushed that atom out. Its own record lists a doubt.", "r²SCAN": 1.34, "PBEsol": 1.21, "RPBE": 1.4, "optB86b-vdW": 1.23}, {"member": "MoP", "r²SCAN": 0.85, "PBEsol": 0.88, "RPBE": 0.8, "optB86b-vdW": 0.81}, {"member": "RuO₂"}, {"member": "HfB₂", "note": "In its lowest form the guest has taken a host atom's site, and pushed that atom out. Its own record lists a doubt.", "r²SCAN": 1.39, "PBEsol": 1.05, "RPBE": 1.6, "optB86b-vdW": 1.26}, {"member": "TaB₂", "note": "In its lowest form the guest has taken a host atom's site, and pushed that atom out. Its own record lists a doubt.", "r²SCAN": 2.22, "PBEsol": 2.03, "RPBE": 2.29, "optB86b-vdW": 2.05}, {"member": "IrO₂", "r²SCAN": 0.13, "PBEsol": 0.2, "RPBE": 0.23, "optB86b-vdW": 0.18}]}]}